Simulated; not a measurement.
{"material": "P-1 In₄Sn₃O₁₂(001) on R-3m KNdS₂(0001)", "family": "junctions of semiconductors and insulators", "design": {"substrate": "KNdS2", "film": "In4Sn3O12", "fit": 1}, "method": "One abrupt interface between two stoichiometric slabs in vacuum, at 0 K, with the film strained to the substrate. Indices are on the axes of each space group's standard setting. Each crystal was relaxed beforehand in r²SCAN+rVV10 in VASP. The learned potential PET-MAD ranked its faces and endings, and with D3 chose the arrangement, and but for magnetic metals and some other magnets set the film's thinning and inner displacements and each slab's far face, which DFT holds as they are. r²SCAN+rVV10 in our DFT code (PAW, 480 eV, dipole correction) relaxed up to 6 Å on each side of the interface, and the same atoms of each slab alone, for up to three pairs of endings. The values are those of the pair with the highest work of separation less the cost of its two cuts, which is the potential's less what the bare slabs gain in DFT. Band edges are those of the unstrained bulk crystals in HSE06, plus any spin–orbit shift from r²SCAN in VASP, lined up by the atoms' potentials in each slab's middle, and followed to the interface along any field there.", "check_against_measurements": {"summary": "The valence offsets were compared with published measurements on 103 pairs, whatever face was measured, and the conduction offsets on 40, many of them derived from measured gaps. They were 0.91 and 0.93 eV off (root mean square). Half of the valence offsets were within 0.38 eV, but 19 missed by over 1 eV, and the worst by 3.9 eV. Sorted afterwards, those with a face that is said to be made neutral by a partly filled plane, or with a warning of a field, did no better than predicting no change, and those with a gap of over 6 eV were about 1.2 eV off. The work and the dipole are unchecked. About a fifth of the library was added after this comparison: most of its magnets, ordered alloys and semimetals, every crystal of over 24 atoms, and those with Pr, Nd or a noble gas.", "properties": {"valence offset": {"bar": "missed, with a mean error in a change of 0.92 eV, against a bar of 0.35 and 1.76 for predicting no change", "least_change_taken_as_resolved": "0.95 eV"}, "conduction offset": {"bar": "missed, with a mean error in a change of 0.70 eV, against a bar of 0.35 and 1.42 for predicting no change", "least_change_taken_as_resolved": "0.95 eV"}}}, "warnings": ["The 4f electrons of Nd are held in the core, as for a trivalent atom, by pslibrary's PAW files with an added f projector that was set by agreement with VASP.", "In real KNdS₂, 4f levels can lie inside this gap, which may then be narrower, and neither code has them.", "Only those faces of In₄Sn₃O₁₂ that have small cells were tried, so it may have one of lower energy.", "In₄Sn₃O₁₂ is an ordered cell, which stands for a crystal whose mixed atoms are usually disordered.", "Nothing tests how far the two crystals would react in time, or whether this interface could be grown. Other faces, endings or oxygen contents can give very different values."], "caution": "Some of these results are doubtful; see the notes after them.", "substrate": {"formula": "KNdS2", "space_group": "R-3m", "lattice_lengths_A": [4.172, 4.172, 21.868], "face": "(0001)", "cells_in_the_ending": 2, "outer_planes_before_relaxing": "K, S₂ at 2.1 Å", "on_the_relaxed_bare_face": "each element's outermost atom lies at a depth of 0.0 Å for K, 1.8 Å for S and 3.3 Å for Nd", "hse06_gap_eV": 3.07, "r2scan_rvv10_gap_without_spin_orbit_coupling_eV": 2.53, "spin_orbit_coupling_included": true, "bare_ionisation_energy_eV": 2.76, "bare_electron_affinity_eV": -0.31}, "film": {"formula": "In4Sn3O12", "space_group": "P-1", "lattice_lengths_A": [6.178, 6.266, 12.492], "face": "(001)", "cells_in_the_ending": 1, "outer_planes_before_relaxing": "SnO₂, InO at 0.6 Å, O at 1.4 Å, InO at 1.9 Å", "on_the_relaxed_bare_face": "each element's outermost atom lies at a depth of 0.0 Å for O, 0.6 Å for Sn and 1.1 Å for In", "note": "The lattice lengths are the unstrained crystal's, and the bare levels the strained film's.", "hse06_gap_eV": 2.78, "r2scan_rvv10_gap_without_spin_orbit_coupling_eV": 1.78, "spin_orbit_coupling_included": true, "bare_ionisation_energy_eV": 8.13, "bare_electron_affinity_eV": 5.35}, "fit": "3 cells of In₄Sn₃O₁₂(001) on 8 of KNdS₂(0001), with [110] along [11-20], in 120.6 Å² and 324 atoms; the film is strained by +3.8% and +1.4% in the plane and −2.4% along its normal", "values": {"valence_offset_eV": -2.55, "conduction_offset_eV": -2.85, "work_of_separation_J_per_m2": 0.49, "shortest_distance_across_A": 2.55, "interface_dipole_eV": 2.81, "alignment": "staggered (type II), with the lower conduction edge in In₄Sn₃O₁₂ and the higher valence edge in KNdS₂"}, "standard_errors": {"valence_offset_eV": 0.2, "conduction_offset_eV": 0.2, "interface_dipole_eV": 0.2}, "definitions": {"valence_offset_eV": "The film's valence edge less the substrate's.", "conduction_offset_eV": "The film's conduction edge less the substrate's.", "work_of_separation_J_per_m2": "The energy to part the interface into two relaxed slabs, with the film still strained.", "shortest_distance_across_A": "The shortest distance between an atom of the substrate and one of the film.", "interface_dipole_eV": "How far joining raises the film's levels against the substrate's, from where a common vacuum level puts them.", "standard_errors": "Rough allowances for tied endings, a field in a slab, charge in r²SCAN's bands or a semimetal's gap on the k-mesh. They aren't statistical, and leave out the method's own error."}, "search": ["the learned potential PET-MAD, with D3's dispersion, relaxed 48 placings of 3 pairs of endings, and has a work of separation of 0.78 J/m² for this one", "KNdS₂(0001) is made neutral by a partly filled outer plane, and ends, before relaxing and in 2 cells of its face, in K, S₂ at 2.1 Å", "In₄Sn₃O₁₂ ends, before relaxing and in one cell of its face, in SnO₂, InO at 0.6 Å, O at 1.4 Å, InO at 1.9 Å", "the potential has no spin, and was given La in place of Nd"], "other_endings": ["in the same DFT with In₄Sn₃O₁₂ ending in InO₂, SnO at 0.7 Å, O at 1.5 Å, InO at 1.9 Å, which ranks 0.05 J/m² behind: valence offset −2.59 eV, conduction offset −2.88 eV, dipole +2.92 eV and work of separation 0.53 J/m², with a bare ionisation energy of 8.27 eV for In₄Sn₃O₁₂ and O–K nearest across (its joined cell's furthest atom, of K, moved 2.69 Å; less sure, for a field in a slab, charge in r²SCAN's own bands and a rearranged joined cell)", "in the same DFT with In₄Sn₃O₁₂ ending in InO, O at 0.5 Å, SnO at 1.3 Å, InO₂ at 1.9 Å (the cut goes through a plane of InO₂, and leaves it partly filled, with InO), which ranks 0.08 J/m² behind: valence offset −2.49 eV, conduction offset −2.79 eV, dipole +3.35 eV and work of separation 0.57 J/m², with a bare ionisation energy of 8.61 eV for In₄Sn₃O₁₂ and O–K nearest across (its joined cell's furthest atom, of K, moved 2.77 Å; less sure, for a field in a slab, charge in r²SCAN's own bands and a rearranged joined cell)"], "bonding": "shortest distance across 2.55 Å (O–K, the film's atom first); contacts within 1.17 times their covalent radii and 0.7 Å of both atoms' shortest: O–K 6.6 per nm² at 2.55–2.90 Å", "structure": {"cell_A": [[4.172, -7.226, 0.0], [14.602, 3.613, 0.0], [0.0, 0.0, 60.48]], "symbols": "K S S Nd Nd S S K K S S Nd Nd S S K K S S Nd Nd S S K K S S Nd Nd S S K K S S Nd Nd S S K K S S Nd Nd S S K K S S Nd Nd S S K K S S Nd Nd S S K K S S Nd Nd S S K K S S Nd Nd S S K K S S Nd Nd S S K K S S Nd Nd S S K O O Sn O In O In O O Sn O O In O O Sn In O O O O In Sn O O In O O Sn O O In O In O Sn O O O O Sn O In O In O O Sn O O In O O Sn In O O O O In Sn O O In O O Sn O O In O In O Sn O O O O Sn O In O In O O Sn O O In O O Sn In O O O O In Sn O O In O O Sn O O In O In O Sn O O O O Sn O In O In O O Sn O O In O O Sn In O O O O In Sn O O In O O Sn O O In O In O Sn O O O O Sn O In O In O O Sn O O In O O Sn In O O O O In Sn O O In O O Sn O O In O In O Sn O O O O Sn O In O In O O Sn O O In O O Sn In O O O O In Sn O O In O O Sn O O In O In O Sn O O", "substrate_atoms": 96, "positions_from_the_learned_potential_A": [[6.23, -3.63, 7.08], [4.19, -4.81, 8.91], [8.32, -4.83, 8.85], [8.36, -2.4, 10.43], [6.24, -6.03, 10.51], [6.28, -3.6, 12.06], [10.41, -3.63, 12.06], [8.34, -4.82, 14.13], [4.17, -4.82, 14.13], [6.26, -6.02, 16.24], [8.34, -2.41, 16.24], [10.43, -3.61, 17.78], [6.26, -3.61, 17.78], [8.34, -4.82, 19.31], [4.17, -4.82, 19.31], [8.34, -2.41, 21.42], [6.26, -6.02, 21.42], [6.28, -3.61, 23.39], [10.44, -3.65, 23.42], [4.19, -4.81, 24.96], [8.34, -4.81, 25.09], [8.32, -2.38, 26.52], [6.25, -5.99, 26.62], [4.45, -4.45, 28.82], [4.14, -0.02, 7.08], [2.1, -1.19, 8.91], [6.23, -1.22, 8.85], [6.27, 1.21, 10.43], [4.16, -2.42, 10.51], [4.19, 0.02, 12.06], [8.32, -0.01, 12.06], [6.26, -1.2, 14.13], [2.09, -1.2, 14.13], [4.17, -2.41, 16.24], [6.26, 1.2, 16.24], [8.34, -0.0, 17.78], [4.17, -0.0, 17.78], [6.26, -1.2, 19.31], [2.09, -1.2, 19.31], [6.26, 1.2, 21.42], [4.17, -2.41, 21.42], [4.14, 0.01, 23.44], [8.35, 0.02, 23.4], [2.05, -1.2, 25.1], [6.27, -1.19, 25.02], [6.22, 1.18, 26.55], [4.17, -2.41, 26.52], [4.32, -0.19, 28.67], [12.49, -0.02, 7.08], [10.45, -1.19, 8.91], [14.58, -1.22, 8.85], [14.62, 1.21, 10.43], [12.5, -2.42, 10.51], [12.54, 0.02, 12.06], [16.66, -0.01, 12.06], [14.6, -1.2, 14.13], [10.43, -1.2, 14.13], [12.52, -2.41, 16.24], [14.6, 1.2, 16.24], [16.69, -0.0, 17.78], [12.52, -0.0, 17.78], [14.6, -1.2, 19.31], [10.43, -1.2, 19.31], [14.6, 1.2, 21.42], [12.52, -2.41, 21.42], [12.54, -0.01, 23.4], [16.68, 0.02, 23.43], [10.44, -1.23, 24.97], [14.61, -1.18, 25.14], [14.56, 1.27, 26.55], [12.53, -2.42, 26.56], [10.39, -1.77, 28.67], [14.57, -3.63, 7.08], [12.53, -4.81, 8.91], [12.49, 2.4, 8.85], [16.7, -2.4, 10.43], [10.41, 1.2, 10.51], [14.62, -3.6, 12.06], [14.58, 3.6, 12.06], [12.52, 2.41, 14.13], [12.52, -4.82, 14.13], [10.43, 1.2, 16.24], [16.69, -2.41, 16.24], [14.6, 3.61, 17.78], [14.6, -3.61, 17.78], [12.52, 2.41, 19.31], [12.52, -4.82, 19.31], [16.69, -2.41, 21.42], [10.43, 1.2, 21.42], [14.59, -3.6, 23.46], [0.01, 0.0, 23.39], [12.52, -4.84, 25.13], [12.52, 2.4, 25.0], [16.78, -2.36, 26.53], [10.46, 1.11, 26.55], [15.81, -4.27, 28.64], [11.61, -1.73, 53.2], [9.11, 0.07, 53.4], [13.57, -1.5, 52.84], [13.43, -3.64, 52.71], [11.32, -3.65, 52.34], [10.68, -5.61, 52.11], [10.45, -0.39, 51.86], [9.89, -2.53, 51.25], [14.08, -1.79, 50.89], [7.9, -2.67, 50.8], [7.89, -4.7, 50.6], [12.08, -3.89, 50.25], [7.15, 1.24, 50.0], [11.43, -0.85, 49.85], [8.69, -2.6, 48.92], [10.82, -2.64, 49.02], [8.32, -5.2, 48.54], [10.4, -4.65, 48.35], [14.48, -0.57, 48.33], [10.3, -1.15, 47.47], [12.29, -3.09, 47.45], [14.35, -2.54, 47.29], [11.87, -5.09, 46.77], [7.75, -4.06, 46.79], [13.31, -0.87, 46.02], [11.25, -1.77, 45.73], [10.64, -3.93, 45.49], [8.69, -1.88, 45.28], [8.62, -3.94, 44.92], [10.78, 0.02, 44.51], [8.69, 1.94, 44.46], [14.29, -1.35, 44.15], [12.21, -2.19, 43.86], [11.62, -4.11, 43.15], [9.42, -3.81, 43.04], [11.29, -0.67, 42.61], [9.15, -0.89, 42.51], [7.01, 1.07, 42.47], [13.21, -4.42, 41.54], [11.07, -2.46, 41.5], [8.93, -2.68, 41.4], [8.71, -5.57, 40.97], [8.6, 0.75, 40.86], [14.27, -2.37, 40.15], [12.19, -3.21, 39.86], [11.53, -5.3, 39.55], [9.43, -3.38, 39.5], [9.51, -5.43, 39.08], [11.52, -1.47, 38.73], [7.48, -5.45, 38.51], [8.97, -1.59, 38.27], [13.17, -3.69, 37.99], [10.38, -5.32, 37.22], [8.34, 1.74, 37.24], [12.13, -2.02, 36.71], [14.18, -1.46, 36.56], [9.91, -2.2, 36.54], [11.98, -4.0, 35.68], [7.73, -4.68, 35.65], [9.81, -4.18, 35.49], [9.39, -0.7, 35.06], [11.51, -0.76, 35.06], [8.82, -2.46, 34.12], [13.1, -4.58, 34.04], [14.45, -0.69, 33.74], [10.25, -4.69, 33.4], [12.36, -0.68, 33.2], [12.39, -2.77, 33.11], [10.42, -0.82, 32.62], [9.87, -2.94, 32.21], [7.46, -3.76, 31.89], [8.93, 0.29, 31.69], [13.11, -0.95, 31.28], [12.97, -3.09, 31.19], [11.15, -3.38, 30.59], [8.68, -1.66, 30.76], [17.87, -2.93, 53.2], [15.37, -1.13, 53.4], [5.22, -6.32, 52.84], [0.92, -1.23, 52.71], [13.4, 2.38, 52.34], [12.76, 0.41, 52.11], [16.71, -1.6, 51.86], [16.15, -3.73, 51.25], [5.73, -6.61, 50.89], [14.15, -3.88, 50.8], [9.97, 1.33, 50.6], [14.17, 2.13, 50.25], [13.41, 0.03, 50.0], [17.68, -2.05, 49.85], [14.95, -3.8, 48.92], [17.08, -3.85, 49.02], [10.41, 0.82, 48.54], [12.49, 1.37, 48.35], [6.13, -5.39, 48.33], [16.56, -2.36, 47.47], [14.38, 2.93, 47.45], [1.83, -0.13, 47.29], [13.96, 0.93, 46.77], [9.84, 1.96, 46.79], [4.96, -5.69, 46.02], [17.51, -2.97, 45.73], [12.73, 2.09, 45.49], [14.95, -3.09, 45.28], [10.7, 2.08, 44.92], [17.04, -1.18, 44.51], [14.94, 0.74, 44.46], [5.94, -6.17, 44.15], [18.47, -3.39, 43.86], [13.7, 1.91, 43.15], [11.51, 2.22, 43.04], [17.54, -1.87, 42.61], [15.4, -2.1, 42.51], [13.26, -0.14, 42.47], [15.29, 1.6, 41.54], [17.33, -3.66, 41.5], [15.19, -3.89, 41.4], [10.79, 0.45, 40.97], [14.85, -0.45, 40.86], [1.75, 0.04, 40.15], [14.28, 2.82, 39.86], [13.62, 0.72, 39.55], [11.51, 2.64, 39.5], [11.6, 0.59, 39.08], [17.78, -2.67, 38.73], [9.57, 0.57, 38.51], [15.23, -2.79, 38.27], [15.25, 2.34, 37.99], [12.46, 0.7, 37.22], [14.6, 0.53, 37.24], [18.38, -3.23, 36.71], [5.84, -6.28, 36.56], [16.17, -3.4, 36.54], [14.08, 2.03, 35.68], [9.82, 1.35, 35.64], [11.91, 1.84, 35.49], [15.65, -1.9, 35.07], [17.76, -1.97, 35.03], [15.09, -3.66, 34.12], [15.18, 1.44, 34.02], [6.1, -5.52, 33.74], [12.39, 1.34, 33.41], [4.02, -5.51, 33.17], [14.52, 3.25, 33.06], [16.71, -2.04, 32.54], [16.15, -4.14, 32.22], [9.55, 2.26, 31.9], [15.2, -0.93, 31.66], [4.79, -5.75, 31.23], [0.48, -0.71, 31.13], [13.25, 2.61, 30.58], [14.91, -2.88, 30.76], [5.36, -0.52, 53.2], [7.03, -5.95, 53.4], [7.31, -0.3, 52.84], [7.17, -2.43, 52.71], [5.06, -2.44, 52.34], [4.42, -4.41, 52.11], [4.2, 0.81, 51.86], [3.63, -1.32, 51.25], [7.82, -0.59, 50.89], [1.64, -1.47, 50.8], [16.23, 0.12, 50.6], [5.82, -2.69, 50.25], [5.07, -4.79, 50.0], [5.17, 0.36, 49.85], [2.44, -1.39, 48.92], [4.56, -1.44, 49.02], [16.67, -0.39, 48.54], [4.14, -3.45, 48.35], [8.22, 0.64, 48.33], [4.05, 0.05, 47.47], [6.03, -1.89, 47.45], [8.09, -1.33, 47.29], [5.62, -3.88, 46.77], [16.09, 0.76, 46.79], [7.05, 0.34, 46.02], [4.99, -0.56, 45.73], [4.38, -2.72, 45.49], [2.43, -0.68, 45.28], [2.36, -2.74, 44.92], [8.7, -6.0, 44.51], [6.6, -4.08, 44.46], [8.03, -0.15, 44.15], [5.95, -0.99, 43.86], [5.36, -2.9, 43.15], [3.16, -2.6, 43.04], [5.03, 0.54, 42.61], [2.89, 0.31, 42.51], [4.92, -4.95, 42.47], [6.95, -3.22, 41.54], [4.81, -1.26, 41.5], [2.67, -1.48, 41.4], [17.05, -0.76, 40.97], [6.51, -5.27, 40.86], [8.01, -1.16, 40.15], [5.93, -2.0, 39.86], [5.27, -4.09, 39.55], [3.17, -2.17, 39.5], [3.25, -4.23, 39.08], [5.27, -0.26, 38.73], [15.83, -0.63, 38.51], [2.71, -0.38, 38.27], [6.91, -2.48, 37.99], [4.12, -4.11, 37.22], [6.25, -4.29, 37.24], [5.87, -0.82, 36.71], [7.92, -0.26, 36.56], [3.65, -0.99, 36.54], [5.72, -2.79, 35.68], [16.08, 0.14, 35.65], [3.56, -2.98, 35.48], [3.13, 0.49, 35.08], [5.23, 0.43, 35.02], [2.58, -1.26, 34.11], [6.83, -3.37, 34.02], [8.16, 0.51, 33.75], [4.03, -3.49, 33.37], [6.1, 0.52, 33.18], [6.12, -1.59, 33.06], [4.21, 0.33, 32.5], [3.61, -1.76, 32.16], [15.83, 1.05, 31.88], [6.87, -5.75, 31.7], [6.85, 0.24, 31.26], [6.74, -1.89, 31.15], [4.93, -2.23, 30.49], [2.42, -0.46, 30.71]], "relaxed_positions_A": [[6.23, -3.63, 7.08], [4.19, -4.81, 8.91], [8.32, -4.83, 8.85], [8.36, -2.4, 10.43], [6.24, -6.03, 10.51], [6.28, -3.6, 12.06], [10.41, -3.63, 12.06], [8.34, -4.82, 14.13], [4.17, -4.82, 14.13], [6.26, -6.02, 16.24], [8.34, -2.41, 16.24], [10.43, -3.61, 17.78], [6.26, -3.61, 17.78], [8.34, -4.82, 19.31], [4.17, -4.82, 19.31], [8.34, -2.41, 21.42], [6.26, -6.02, 21.42], [6.29, -3.62, 23.5], [10.45, -3.67, 23.53], [4.19, -4.81, 24.99], [8.35, -4.82, 25.13], [8.34, -2.4, 26.55], [6.24, -6.0, 26.67], [4.29, -4.48, 28.79], [4.14, -0.02, 7.08], [2.1, -1.19, 8.91], [6.23, -1.22, 8.85], [6.27, 1.21, 10.43], [4.16, -2.42, 10.51], [4.19, 0.02, 12.06], [8.32, -0.01, 12.06], [6.26, -1.2, 14.13], [2.09, -1.2, 14.13], [4.17, -2.41, 16.24], [6.26, 1.2, 16.24], [8.34, 0.0, 17.78], [4.17, 0.0, 17.78], [6.26, -1.2, 19.31], [2.09, -1.2, 19.31], [6.26, 1.2, 21.42], [4.17, -2.41, 21.42], [4.14, 0.0, 23.54], [8.36, 0.01, 23.51], [2.06, -1.21, 25.14], [6.28, -1.2, 25.07], [6.24, 1.16, 26.6], [4.19, -2.42, 26.54], [4.26, -0.18, 28.61], [12.49, -0.02, 7.08], [10.45, -1.19, 8.91], [14.58, -1.22, 8.85], [14.62, 1.21, 10.43], [12.5, -2.42, 10.51], [12.54, 0.02, 12.06], [16.66, -0.01, 12.06], [14.6, -1.2, 14.13], [10.43, -1.2, 14.13], [12.52, -2.41, 16.24], [14.6, 1.2, 16.24], [16.69, 0.0, 17.78], [12.52, 0.0, 17.78], [14.6, -1.2, 19.31], [10.43, -1.2, 19.31], [14.6, 1.2, 21.42], [12.52, -2.41, 21.42], [12.56, -0.01, 23.52], [16.67, 0.01, 23.54], [10.45, -1.24, 24.99], [14.62, -1.19, 25.2], [14.56, 1.25, 26.63], [12.54, -2.44, 26.62], [10.4, -1.67, 28.66], [14.57, -3.63, 7.08], [12.53, -4.81, 8.91], [12.49, 2.4, 8.85], [16.7, -2.4, 10.43], [10.41, 1.2, 10.51], [14.62, -3.6, 12.06], [14.58, 3.6, 12.06], [12.52, 2.41, 14.13], [12.52, -4.82, 14.13], [10.43, 1.2, 16.24], [16.69, -2.41, 16.24], [14.6, 3.61, 17.78], [14.6, -3.61, 17.78], [12.52, 2.41, 19.31], [12.52, -4.82, 19.31], [16.69, -2.41, 21.42], [10.43, 1.2, 21.42], [14.59, -3.6, 23.58], [0.02, -0.01, 23.5], [12.53, -4.85, 25.18], [12.54, 2.4, 25.04], [16.79, -2.37, 26.58], [10.46, 1.09, 26.58], [15.78, -4.28, 28.62], [11.64, -1.75, 53.16], [9.14, 0.05, 53.36], [13.59, -1.52, 52.8], [13.46, -3.66, 52.66], [11.34, -3.66, 52.3], [10.7, -5.63, 52.07], [10.48, -0.41, 51.82], [9.92, -2.55, 51.21], [14.1, -1.81, 50.85], [7.92, -2.69, 50.76], [7.91, -4.71, 50.56], [12.11, -3.91, 50.2], [7.18, 1.22, 49.95], [11.45, -0.87, 49.81], [8.72, -2.61, 48.88], [10.84, -2.66, 48.97], [8.35, -5.22, 48.49], [10.43, -4.67, 48.3], [14.5, -0.59, 48.28], [10.33, -1.17, 47.43], [12.32, -3.11, 47.41], [14.37, -2.55, 47.25], [11.9, -5.11, 46.73], [7.78, -4.08, 46.74], [13.33, -0.89, 45.98], [11.28, -1.79, 45.69], [10.67, -3.95, 45.45], [8.72, -1.9, 45.24], [8.64, -3.96, 44.88], [10.81, 0.01, 44.47], [8.71, 1.92, 44.42], [14.31, -1.37, 44.11], [12.23, -2.21, 43.82], [11.64, -4.13, 43.11], [9.45, -3.82, 42.99], [11.31, -0.69, 42.57], [9.17, -0.91, 42.47], [7.03, 1.05, 42.42], [13.23, -4.44, 41.5], [11.09, -2.48, 41.46], [8.96, -2.7, 41.35], [8.73, -5.59, 40.93], [8.62, 0.74, 40.81], [14.29, -2.39, 40.11], [12.21, -3.22, 39.82], [11.55, -5.32, 39.51], [9.45, -3.4, 39.46], [9.54, -5.45, 39.04], [11.55, -1.49, 38.68], [7.51, -5.47, 38.47], [8.99, -1.61, 38.23], [13.19, -3.7, 37.94], [10.4, -5.34, 37.18], [8.37, 1.72, 37.19], [12.15, -2.04, 36.67], [14.21, -1.48, 36.51], [9.94, -2.22, 36.49], [12.0, -4.01, 35.65], [7.74, -4.7, 35.62], [9.82, -4.19, 35.45], [9.42, -0.71, 34.97], [11.54, -0.76, 35.04], [8.8, -2.48, 34.11], [13.09, -4.58, 33.99], [14.44, -0.67, 33.7], [10.26, -4.69, 33.37], [12.35, -0.68, 33.17], [12.41, -2.77, 33.07], [10.37, -0.8, 32.69], [9.81, -2.94, 32.17], [7.47, -3.74, 31.85], [8.91, 0.31, 31.64], [13.07, -0.93, 31.25], [12.95, -3.07, 31.13], [11.12, -3.36, 30.57], [8.67, -1.63, 30.76], [17.9, -2.95, 53.16], [15.4, -1.15, 53.36], [5.25, -6.34, 52.8], [0.94, -1.25, 52.66], [13.43, 2.36, 52.3], [12.79, 0.39, 52.07], [16.74, -1.61, 51.82], [16.17, -3.75, 51.21], [5.76, -6.63, 50.85], [14.18, -3.89, 50.76], [10.0, 1.31, 50.56], [14.19, 2.11, 50.2], [13.44, 0.01, 49.95], [17.71, -2.07, 49.81], [14.98, -3.82, 48.88], [17.1, -3.87, 48.97], [10.44, 0.8, 48.49], [12.51, 1.35, 48.3], [6.16, -5.4, 48.28], [16.59, -2.38, 47.43], [14.4, 2.91, 47.41], [1.86, -0.14, 47.25], [13.98, 0.92, 46.73], [9.86, 1.95, 46.74], [4.99, -5.7, 45.98], [17.53, -2.99, 45.69], [12.75, 2.08, 45.45], [14.97, -3.11, 45.24], [10.73, 2.06, 44.88], [17.07, -1.2, 44.47], [14.97, 0.72, 44.42], [5.97, -6.19, 44.11], [18.49, -3.41, 43.82], [13.73, 1.9, 43.11], [11.53, 2.2, 42.99], [17.57, -1.89, 42.57], [15.43, -2.12, 42.47], [13.29, -0.15, 42.42], [15.32, 1.58, 41.5], [17.35, -3.68, 41.46], [15.21, -3.91, 41.35], [10.82, 0.43, 40.93], [14.88, -0.47, 40.81], [1.78, 0.02, 40.11], [14.3, 2.8, 39.82], [13.64, 0.71, 39.51], [11.54, 2.63, 39.46], [11.62, 0.57, 39.04], [17.81, -2.69, 38.68], [9.6, 0.55, 38.47], [15.25, -2.81, 38.23], [15.28, 2.32, 37.94], [12.49, 0.69, 37.18], [14.62, 0.51, 37.19], [18.41, -3.24, 36.67], [5.86, -6.3, 36.51], [16.2, -3.42, 36.49], [14.09, 2.01, 35.65], [9.83, 1.33, 35.61], [11.92, 1.84, 35.45], [15.67, -1.91, 34.99], [17.79, -1.97, 35.01], [15.08, -3.67, 34.1], [15.17, 1.44, 33.97], [6.09, -5.5, 33.7], [12.38, 1.35, 33.38], [4.01, -5.5, 33.14], [14.53, 3.26, 33.03], [16.66, -2.01, 32.6], [16.11, -4.13, 32.19], [9.54, 2.28, 31.86], [15.18, -0.9, 31.6], [4.75, -5.74, 31.21], [0.46, -0.68, 31.08], [13.23, 2.63, 30.58], [14.9, -2.86, 30.75], [5.38, -0.54, 53.16], [7.05, -5.97, 53.36], [7.33, -0.32, 52.8], [7.2, -2.45, 52.66], [5.09, -2.46, 52.3], [4.44, -4.43, 52.07], [4.22, 0.8, 51.82], [3.66, -1.34, 51.21], [7.84, -0.6, 50.85], [1.66, -1.48, 50.76], [16.25, 0.1, 50.56], [5.85, -2.71, 50.2], [5.09, -4.8, 49.95], [5.19, 0.34, 49.81], [2.46, -1.41, 48.88], [4.58, -1.46, 48.97], [16.69, -0.4, 48.49], [4.17, -3.46, 48.3], [8.24, 0.62, 48.28], [4.07, 0.03, 47.43], [6.06, -1.9, 47.41], [8.12, -1.35, 47.25], [5.64, -3.9, 46.73], [16.12, 0.74, 46.74], [7.07, 0.32, 45.98], [5.02, -0.58, 45.69], [4.41, -2.74, 45.45], [2.46, -0.7, 45.24], [2.38, -2.76, 44.88], [8.72, -6.02, 44.47], [6.62, -4.1, 44.42], [8.05, -0.17, 44.11], [5.97, -1.0, 43.82], [5.39, -2.92, 43.11], [3.19, -2.62, 42.99], [5.05, 0.52, 42.57], [2.91, 0.29, 42.47], [4.95, -4.97, 42.42], [6.98, -3.24, 41.5], [4.84, -1.27, 41.46], [2.7, -1.5, 41.35], [17.07, -0.77, 40.93], [6.53, -5.29, 40.81], [8.03, -1.18, 40.11], [5.96, -2.02, 39.82], [5.3, -4.11, 39.51], [3.2, -2.19, 39.46], [3.28, -4.24, 39.04], [5.29, -0.28, 38.68], [15.85, -0.65, 38.47], [2.74, -0.4, 38.23], [6.93, -2.5, 37.94], [4.14, -4.13, 37.18], [6.28, -4.3, 37.19], [5.89, -0.84, 36.67], [7.95, -0.28, 36.51], [3.68, -1.01, 36.49], [5.74, -2.81, 35.65], [16.09, 0.13, 35.62], [3.57, -2.98, 35.44], [3.15, 0.49, 34.99], [5.26, 0.43, 35.02], [2.56, -1.28, 34.1], [6.82, -3.38, 33.98], [8.15, 0.53, 33.71], [4.03, -3.48, 33.35], [6.09, 0.52, 33.15], [6.13, -1.58, 33.03], [4.14, 0.36, 32.61], [3.58, -1.75, 32.14], [15.83, 1.07, 31.84], [6.86, -5.72, 31.64], [6.81, 0.26, 31.23], [6.71, -1.87, 31.1], [4.89, -2.21, 30.49], [2.42, -0.43, 30.72]], "largest_force_eV_per_A": 0.047}, "notes_on_the_results": {"warnings": ["KNdS₂'s bare levels, and so the dipole, are those of its partly filled plane, and may be far from a real surface's. So may the line-up, where the crystals hardly bond.", "The slab of In₄Sn₃O₁₂ carries a field, by which its levels are put 0.14 eV lower at the interface than in its middle. The values are less sure for that.", "In r²SCAN's narrower gaps the two crystals' bands overlap, so charge that passes between them may make the offsets too small.", "The joined cell has rearranged, moving an atom of K in KNdS₂ by 2.7 Å, and another search could end elsewhere."]}, "run_times": ["structure search with the learned potential PET-MAD and D3 (324 atoms): 1,854 s on 16 vCPUs (AMD EPYC).", "r²SCAN+rVV10 potentials and edges of a bulk crystal in our DFT code, 2 runs (4 to 38 atoms): 8 to 14 s each on 16 vCPUs (AMD EPYC, Intel Xeon).", "HSE06 band edges of a bulk crystal in our DFT code (4 atoms): 13 s on 16 vCPUs (AMD EPYC).", "HSE06 band edges of a bulk crystal in our DFT code (38 atoms): 17 s on 60 vCPUs (AMD EPYC).", "r²SCAN+rVV10 relaxation of a slab in our DFT code, 7 runs (96 to 324 atoms): 247 to 2,078 s each on 16 vCPUs (Intel Xeon).", "r²SCAN+rVV10 single point of a slab in our DFT code, 3 runs (324 atoms): 425 to 741 s each on 60 vCPUs (Intel Xeon).", "r²SCAN+rVV10 single point of a slab in our DFT code, 4 runs (96 to 228 atoms): 146 to 326 s each on 16 vCPUs (Intel Xeon)."]}